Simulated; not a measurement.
{"material": "amorphous Ge₁₈Sb₁₂Se₇₀", "family": "chalcogenide glasses", "design": {"Ge": 18, "As": 0, "Sb": 12, "Si": 0, "Ga": 0, "chalcogens": {"Se": 100}}, "nominal_atomic_percent": {"Ge": 18, "Sb": 12, "Se": 70.0}, "method": "One small cell of this glass, which a learned potential quenched from the melt. r²SCAN-D3 in the DFT code relaxed the atoms without spin, in a cell whose volume the potential had set, and HSE06 was run on the result. A gap lies between a cell's highest filled and lowest empty levels at Γ. The gap without tail states leaves about four orbitals per hundred atoms out of each band. The formation energy is from the elements' crystals, with no correction. The quench is many orders of magnitude faster than any real melt's, and the glass has no hydrogen or pores, so a deposited film may be denser or lighter. This composition may crystallise or unmix when it is really melted. In tests r²SCAN-D3 lowered the potential's resting cells by 20 to 75 meV/atom, so the potential's structures are approximate.", "check_against_measurements": "None of these values has been checked against measurements.", "atoms_in_the_cell": {"Ge": 14, "Sb": 10, "Se": 56}, "shows_crystalline_order": false, "formation_energy_ev_per_atom": -0.152, "relaxation": {"converged": true, "steps": 22, "energy_change_ev": -1.926, "largest_force_left_ev_per_angstrom": 0.04}, "structure_from_the_learned_potential": {"cubic_cell_side_angstrom": 13.632, "positions_angstrom": {"Ge": [[4.39, 0.213, 2.497], [8.208, 9.348, 10.214], [11.536, 2.29, 8.815], [9.838, 12.126, 0.244], [12.193, 6.262, 12.497], [4.349, 3.163, 9.172], [9.407, 8.694, 6.849], [5.957, 6.733, 1.525], [8.102, 13.156, 3.135], [11.995, 12.844, 11.016], [0.913, 11.584, 12.237], [2.285, 9.732, 8.044], [1.425, 3.712, 8.184], [6.002, 9.415, 7.744]], "Sb": [[0.231, 7.116, 2.1], [7.804, 1.581, 9.03], [6.142, 6.156, 5.265], [5.115, 2.624, 5.423], [8.009, 4.105, 0.553], [5.162, 5.611, 12.148], [12.062, 11.808, 3.101], [3.878, 11.067, 0.763], [12.998, 10.527, 6.439], [11.699, 5.314, 6.61]], "Se": [[13.179, 4.8, 3.13], [5.949, 11.591, 8.771], [10.804, 7.098, 10.757], [6.691, 1.157, 11.376], [1.363, 10.389, 0.618], [9.85, 10.171, 8.687], [9.151, 6.404, 7.35], [0.386, 10.287, 4.059], [7.721, 11.009, 0.404], [7.707, 5.103, 11.823], [6.681, 7.748, 9.312], [8.465, 0.006, 5.433], [2.948, 9.468, 10.344], [6.215, 13.513, 6.039], [6.604, 1.031, 2.113], [0.748, 4.617, 6.152], [6.713, 11.053, 10.969], [11.609, 7.309, 0.866], [0.187, 0.024, 2.488], [9.714, 2.917, 10.18], [9.739, 13.068, 11.705], [13.586, 0.131, 12.516], [3.528, 13.604, 0.31], [2.863, 1.777, 7.891], [9.447, 8.519, 12.068], [3.247, 1.889, 3.692], [7.802, 10.827, 2.794], [3.878, 4.976, 5.641], [4.61, 2.262, 11.377], [8.271, 6.41, 1.761], [11.136, 5.406, 4.044], [4.987, 7.67, 3.419], [7.007, 3.957, 4.148], [7.423, 9.585, 5.838], [11.841, 13.313, 5.452], [11.853, 3.886, 12.627], [12.011, 13.582, 8.75], [1.726, 6.008, 0.259], [11.652, 10.709, 0.635], [6.489, 3.736, 8.285], [0.21, 0.704, 4.726], [0.388, 8.385, 7.589], [3.99, 8.77, 6.666], [4.988, 4.586, 0.95], [13.327, 3.513, 9.809], [10.634, 3.634, 0.953], [2.943, 11.739, 10.976], [3.015, 5.116, 9.305], [1.637, 11.871, 7.397], [12.85, 10.611, 10.891], [10.994, 9.051, 5.162], [10.064, 0.216, 1.926], [5.478, 7.996, 13.204], [10.891, 2.848, 6.606], [4.037, 11.652, 3.314], [0.781, 6.835, 11.909]]}}, "structure_relaxed_by_dft": {"cubic_cell_side_angstrom": 13.632, "positions_angstrom": {"Ge": [[4.229, 0.386, 2.228], [8.41, 9.402, 10.113], [11.366, 2.159, 9.007], [9.984, 12.321, 0.688], [12.081, 6.327, 12.645], [4.295, 3.193, 9.043], [9.515, 8.529, 6.578], [5.546, 6.821, 1.321], [7.791, 13.144, 3.34], [12.064, 12.797, 11.178], [1.015, 11.465, 12.204], [2.431, 9.386, 8.22], [1.319, 3.435, 8.101], [6.087, 9.294, 7.661]], "Sb": [[13.473, 6.904, 2.465], [7.822, 1.646, 9.117], [5.964, 6.359, 5.079], [5.372, 2.736, 4.674], [7.94, 4.087, 0.26], [5.296, 5.866, 11.787], [12.14, 11.808, 3.498], [3.919, 11.198, 0.65], [13.45, 10.558, 6.512], [11.845, 5.101, 6.762]], "Se": [[13.003, 4.415, 3.023], [5.992, 11.506, 8.584], [10.86, 7.2, 10.804], [6.246, 0.956, 11.101], [1.421, 10.431, 0.647], [10.011, 9.934, 8.476], [9.16, 6.238, 6.801], [0.633, 10.395, 4.065], [7.868, 11.217, 0.52], [7.848, 5.308, 11.675], [6.918, 7.752, 9.257], [7.724, 0.115, 5.646], [3.184, 9.145, 10.482], [5.427, 0.428, 6.003], [6.543, 0.986, 1.987], [0.618, 3.987, 5.971], [6.942, 11.186, 10.715], [11.368, 7.318, 1.014], [13.605, 0.305, 2.648], [9.643, 2.984, 10.405], [10.0, 13.363, 12.22], [0.32, 0.119, 12.244], [3.52, 0.067, 0.003], [2.902, 1.614, 7.957], [9.539, 8.731, 12.076], [3.288, 2.31, 3.211], [7.631, 10.814, 2.819], [4.078, 4.691, 5.748], [4.643, 2.654, 11.327], [7.898, 6.379, 1.884], [11.154, 5.238, 4.273], [4.526, 7.655, 3.227], [7.192, 4.611, 3.455], [7.447, 9.43, 5.711], [12.91, 13.481, 6.247], [11.961, 3.94, 12.71], [11.358, 13.397, 8.983], [1.568, 6.279, 0.57], [11.786, 10.883, 1.094], [6.469, 3.653, 8.188], [0.884, 0.453, 4.78], [0.472, 8.238, 7.577], [4.095, 8.405, 6.771], [4.744, 4.754, 0.46], [13.339, 3.191, 9.857], [10.439, 3.578, 0.79], [3.138, 11.409, 11.051], [2.782, 5.0, 9.253], [2.047, 11.581, 7.618], [12.801, 10.533, 11.046], [11.296, 9.074, 5.155], [9.903, 0.275, 2.506], [5.535, 8.195, 13.074], [10.774, 2.699, 6.794], [3.905, 11.935, 3.213], [0.628, 7.093, 12.219]]}}, "run_times": ["a learned potential's quench at 0.5 K/ps in LAMMPS, 4 melts to a run, 4 runs (400 atoms): 5,717 to 5,793 s each on 4 vCPUs (AMD EPYC).", "a learned potential's quench of 6 small cells in LAMMPS (80 atoms): 212 s on 4 vCPUs (AMD EPYC).", "r²SCAN-D3 relaxation, 6 runs (80 to 83 atoms): 244 to 611 s each on 16 vCPUs (AMD EPYC, Intel Xeon).", "r²SCAN-D3 single point, 6 runs (80 to 83 atoms): 11 to 27 s each on 16 vCPUs (AMD EPYC, Intel Xeon).", "HSE06 single point, 6 runs (80 to 83 atoms): 34 to 120 s each on 16 vCPUs (AMD EPYC, Intel Xeon)."]}